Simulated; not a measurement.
{"property": "local vibrational modes of a defect", "host": "Hf₀.₅Zr₀.₅O₂ in hafnia's polar orthorhombic form, with Hf and Zr in alternate (001) planes", "formula": "HfZrO4", "defect": "C on a site of O paired with Y on a site of Hf", "symbol": "C_O–Y_Hf", "charge": "+1", "space_group_of_the_host": "Pc", "series": ["Local modes of C on a site of O paired with another defect, in Hf₀.₅Zr₀.₅O₂ in hafnia's polar orthorhombic form, with Hf and Zr in alternate (001) planes", "Local modes of C_O–Y_Hf in Hf₀.₅Zr₀.₅O₂ in hafnia's polar orthorhombic form, with Hf and Zr in alternate (001) planes, by charge", "Local modes of C_O–Y_Hf(+1) across hosts"], "method": "Every value is calculated by DFT, and not measured, in the plane-wave PAW program VASP 6.6.1, and is in the meta-GGA r²SCAN unless it's under another method's name. The cell has 96 sites, on the lattice of r²SCAN in our DFT code, with one mean-value k-point, a cutoff of 500 eV and the PAW files C_GW_new, Hf_sv_GW, O_GW_new, Y_sv and Zr_sv_GW. Its charge has a uniform background, and its forces no correction for that. Each run began with a rough one in PBEsol, from neutral atoms, whose mismatch in charge can set off a BRMIX warning there. The form and spin that it starts from were the lowest at this charge in HSE06, in a search of many sites, shapes and spins in our DFT code, on an earlier build, in which this charge is stable for some Fermi levels. That leaves out states whose carrier spreads into the host's bands. Such a search misses a lower form in about 4% of cases. r²SCAN relaxed that start, and moved the light atom (C#1) by ±0.02 Å along three axes. The other force constants began as the perfect supercell's in r²SCAN, with guessed springs for new bonds. Those that a local mode needs were then calculated, by further moves along it, until at least 95% of it lay along calculated moves. That analysis is by our own code. To compare methods, the screened hybrid HSE06 and the GGAs PBEsol and RPBE were each set to relax the defect in that cell, and to move it there along the highest of those modes, up to three (only the highest of a degenerate set), allowing for a small change in their shape. All keep that one lattice. Each method's own would change its values. There is no dispersion term, spin–orbit coupling, temperature or zero-point expansion of the lattice.", "lab_check": "For modes of heavier atoms, r²SCAN passed a check against 45 measured lines in semiconductors, with none in an oxide. It found no mode for one. Its harmonic values of the rest were 2.0% off on average and 9% at worst, and its changes between defects in one host were 8% off, with the right sign in 269 of the 270 that were over 3%. HSE06 was about 2% off, and PBEsol and RPBE 3 to 4% too low. Over both H and heavier atoms, 45 isotope shifts were 4.6% off. Most of the measured lines were read in abstracts, reviews and tables, and no mode in a gap of the host's bands was among them.", "known_error": "In 95 defects in oxides, nitrides and other crystals with wide gaps, a cell of about twice this size changed local modes by 0.5% on average and 2.6% at most, but for one that relaxed otherwise. A 2×2×2 k-mesh changed those of about 120 defects by 0.2% on average and 3% at most. Harder PAW files at 950 eV changed 115 defects' modes by 0.5% on average and 7% at most. Moving every atom changed three defects' by at most 0.2%. A mode near a band's edge can count as local in one cell and not in another, and one can be missed if it's weakly localised, above all in a gap, or if it lies mostly on a displaced neighbour. Under 1,000 cm⁻¹ HSE06's values, which come from its forces, are now and then rough. ", "definitions": "A local mode here lies outside the perfect crystal's phonon bands (over 1% above their top, or in a gap and 2.5% clear of them), and has at least 30% of its kinetic energy on the light atoms and their neighbours. The defect's other atoms may have modes of their own, which are given apart, and only where they were calculated and lie over 2% above the bands. The point group is that of the atoms within about 3 Å of the defect, to 0.05 Å. Modes that it makes degenerate are given as one, at their mean, since the cell's shape and its k-points can split them, and can lower the point group too. Wavenumbers are harmonic unless they're called anharmonic, and are for each element's commonest isotope. Whether a mode shows in infrared absorption or Raman scattering isn't calculated. A light atom's force constants and own wavenumbers are with every other atom held, along its three principal axes, and aren't lines of a spectrum. Its quartiles are those of the wavenumbers among which its kinetic energy along that axis is shared once all atoms move. Inside the host's bands these are rough, since they rest mostly on the perfect crystal's force constants, and are no sharp lines. A small v is a vacancy.", "structure_in_r²SCAN": {"shape": "One C lies between the sites, with 2 O at 1.50 Å and 2 Zr at 2.12 to 2.24 Å. One Y lies on a 7-fold site of Hf, with 7 O at 2.15 to 3.04 Å. A 3-fold site of O is empty, 1.24 Å from the C and 2.17 Å from the Y. Those two atoms are 3.32 Å apart.", "point_group": "C1", "atoms_Å": {"C#1": "0.000 0.000 0.000", "O#2": "1.336 0.238 -0.633", "O#3": "0.353 -0.306 1.430", "Zr#4": "1.058 -1.830 -0.111", "Zr#5": "-1.755 1.390 -0.031", "Y#6": "-1.424 -1.449 -2.626"}, "largest_force_left_eV/Å": 0.01}, "electrons_in_r²SCAN": {"net_spin_μB": 0, "least_gap_within_one_spin_at_the_k_point_eV": 2.64, "energies_of_other_net_spins_above_it_unrelaxed_eV": {"2 μB": 2.46}}, "top_of_the_host's_phonon_bands_in_r²SCAN": "784 cm⁻¹, from the force constants of a perfect cell of 144 sites. Those lack the long-range field of the longest longitudinal optical waves, which may lie higher, or in a gap. Without that field a gap among the optical bands can also close, and a mode in it then isn't listed.", "local_modes": [{"r²SCAN_wavenumber_cm⁻¹": 943, "degeneracy": 1, "lies": "20% above the host's phonon bands", "shares_of_its_kinetic_energy": {"C#1": 0.79, "O#2": 0.08, "O#3": 0.08}, "moves_for_a_longest_of_1": {"C#1": "0.86 -0.46 0.20", "O#2": "-0.27 -0.07 0.04", "O#3": "-0.16 -0.03 -0.22"}, "changes_of_bonds_with_those_moves": {"C#1–O#2": -0.88, "C#1–O#3": -0.73, "C#1–Zr#4": -0.86, "C#1–Zr#5": 1.0}, "isotopes_in_r²SCAN": [{"change": "¹³C in place of ¹²C at C#1", "wavenumber_cm⁻¹": 914, "shift_cm⁻¹": -29.1}], "by_method_cm⁻¹": {"r²SCAN": 943, "HSE06": 978, "PBEsol": 944, "RPBE": 929}, "methods'_range_as_%_of_their_mean": 5.1}], "light_atoms_in_r²SCAN": [{"atom": "C#1", "neighbours_Å": {"O#2": 1.498, "O#3": 1.504, "Zr#4": 2.117, "Zr#5": 2.239}, "principal_axes": [{"axis": "-0.82 0.55 -0.16", "force_constant_eV/Å²": 33.4, "own_wavenumber_cm⁻¹": 869, "quartiles_cm⁻¹": [940, 940, 940]}, {"axis": "0.43 0.78 0.45", "force_constant_eV/Å²": 14.5, "own_wavenumber_cm⁻¹": 573, "quartiles_cm⁻¹": [350, 630, 700]}, {"axis": "-0.37 -0.30 0.88", "force_constant_eV/Å²": 12.5, "own_wavenumber_cm⁻¹": 532, "quartiles_cm⁻¹": [300, 590, 630]}]}], "bonds_by_method_Å": {"mean from C#1 to O#2 and O#3": {"r²SCAN": 1.501, "HSE06": 1.482, "PBEsol": 1.486, "RPBE": 1.507}}, "host_crystal": {"primitive_cell_Å": ["0.0000 5.0511 0.0000", "-0.0077 0.0000 5.0781", "5.2654 0.0000 -0.0080"], "supercell_matrices": {"96 sites": [[0, 0, 2], [1, 2, 0], [-2, 0, 1]]}}, "run_times": ["r²SCAN relaxation, force constants and local modes, in VASP, in the small cell (96 atoms): 3,327 s on 16 vCPUs (AMD EPYC).", "HSE06 relaxation and displacements, in VASP, in the small cell (96 atoms): 6,782 s on 32 vCPUs (AMD EPYC).", "PBEsol relaxation and displacements, in VASP, in the small cell (96 atoms): 1,649 s on 16 vCPUs (AMD EPYC).", "RPBE relaxation and displacements, in VASP, in the small cell (96 atoms): 1,069 s on 16 vCPUs (Intel Xeon).", "r²SCAN single point at another spin, in VASP, in the small cell (96 atoms): 423 s on 16 vCPUs (AMD EPYC)."]}